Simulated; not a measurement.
{"series": "Wet etching by OH⁻, with no further water molecules: In(OH)₂(H₂O) bound to an element of group V", "what_changes": "the group that leaves", "about": "These values are gathered from the members' own records, and the series may have further members that aren't given here. A pair of members is compared in the methods that have both. The methods disagree on it if two put it in opposite orders, each by more than any stated margin, and it's otherwise too close to tell if one is within that margin. Signs are counted likewise. A percentage is null where the mean size is within the margin. Agreement between methods doesn't show that they're right.", "quantities": [{"quantity": "the free-energy barrier at 25 °C, in kJ/mol, as the largest rise from the separate reactants, their complex or an intermediate", "methods_and_checks": ["Each cluster is a free molecule, whose name gives the bond that breaks after a dash, or as atoms 1 and 2 of its SMILES, and one step's rate isn't a film's etch rate. The functionals' values are def2-TZVPD single points by PySCF 2.15.1, in SMD water unless another continuum is named, on B3LYP-D4's structures, which a learned potential proposed, and with B3LYP-D4's vibrations. Any CCSD(T) is Psi4 1.11's DLPNO, with MP2's correction to the basis limit and ωB97M-V's solvation. The separate reactants are the cluster alone, and the etchant with its waters, each at 1 mol/L but for water, which is pure. Every method's barrier is along the path whose top is the lowest found by ωB97M-V, though it may start from a minimum beside that path, and every method's highest free energy is on that same path, which needn't be the lowest by the other methods. These calculations missed their check against measurements. ωB97M-V's barriers are 13 kJ/mol (17%) off on average for molecules in water, and order 49 of 53 clearly different pairs rightly, but its differences are about as far off as the measured ones are large. Against films' etch rates it's 27 kJ/mol (30%) off for Si, Ge and their compounds, and 44 (54%) too low for metals' oxides. It orders only 24 of 35 clear pairs of films rightly, and wrongly makes nitride faster than silica in dilute HF, and Ge slower than Si in H₂O₂.", "A metal starts with at most four neighbours here, fewer than it has in many solids, and so may react far more easily than its film. Its levels include its uptake of water, which is taken to be fast, so they aren't like for like with a nonmetal's. It can take up only the case's own few waters, which it shares with any second metal, so it may still have too few.", "The continuum alone hydrates a small ion too weakly, so with few waters the separate reactants lie too high, by tens of kJ/mol where there are none, and the levels above them are too low. The barrier can still be much higher, with so little water to carry a proton or hydrate the group that leaves.", "Water's own path also runs in such a bath, so a barrier above water's doesn't mean that this etchant slows the step."], "members": [{"member": "In(OH)₂(H₂O)–PH₂", "note": "Hydrolysis.", "ωB97M-V": 104.9, "PBE0-D3(BJ)": 104.2, "r²SCAN-D4": 100.0, "LC-ωPBE-D3(BJ)": 105.7, "CCSD(T)": 106.0, "ωB97M-V in C-PCM": 110.6}, {"member": "In(OH)₂(H₂O)–AsH₂", "note": "Hydrolysis.", "ωB97M-V": 104.8, "PBE0-D3(BJ)": 105.3, "r²SCAN-D4": 101.9, "LC-ωPBE-D3(BJ)": 103.4, "CCSD(T)": 106.9, "ωB97M-V in C-PCM": 104.7}], "agreement": {"margin": 4.0, "all methods": {"on_each_member's_sign": {"agree": 2, "disagree": 0}, "on_each_pair's_order": {"agree": 0, "disagree": 0, "too_close_to_tell": 1}}, "PBE0-D3(BJ) against ωB97M-V": {"on_each_member's_sign": {"agree": 2, "disagree": 0}, "on_each_pair's_order": {"agree": 0, "disagree": 0, "too_close_to_tell": 1}, "mean_difference": -0.1, "mean_absolute_difference_as_percent_of_the_mean_size": 0.6, "mean_absolute_difference_in_changes_between_members_as_percent_of_their_mean_size": null}, "r²SCAN-D4 against ωB97M-V": {"on_each_member's_sign": {"agree": 2, "disagree": 0}, "on_each_pair's_order": {"agree": 0, "disagree": 0, "too_close_to_tell": 1}, "mean_difference": -3.9, "mean_absolute_difference_as_percent_of_the_mean_size": 3.7, "mean_absolute_difference_in_changes_between_members_as_percent_of_their_mean_size": null}, "LC-ωPBE-D3(BJ) against ωB97M-V": {"on_each_member's_sign": {"agree": 2, "disagree": 0}, "on_each_pair's_order": {"agree": 0, "disagree": 0, "too_close_to_tell": 1}, "mean_difference": -0.3, "mean_absolute_difference_as_percent_of_the_mean_size": 1.0, "mean_absolute_difference_in_changes_between_members_as_percent_of_their_mean_size": null}, "CCSD(T) against ωB97M-V": {"on_each_member's_sign": {"agree": 2, "disagree": 0}, "on_each_pair's_order": {"agree": 0, "disagree": 0, "too_close_to_tell": 1}, "mean_difference": 1.6, "mean_absolute_difference_as_percent_of_the_mean_size": 1.5, "mean_absolute_difference_in_changes_between_members_as_percent_of_their_mean_size": null}, "ωB97M-V in C-PCM against ωB97M-V": {"on_each_member's_sign": {"agree": 2, "disagree": 0}, "on_each_pair's_order": {"agree": 0, "disagree": 0, "too_close_to_tell": 1}, "mean_difference": 2.8, "mean_absolute_difference_as_percent_of_the_mean_size": 2.8, "mean_absolute_difference_in_changes_between_members_as_percent_of_their_mean_size": null}}}, {"quantity": "the path's highest free energy above the separate reactants at 25 °C, in kJ/mol", "methods_and_checks": ["Each cluster is a free molecule, whose name gives the bond that breaks after a dash, or as atoms 1 and 2 of its SMILES, and one step's rate isn't a film's etch rate. The functionals' values are def2-TZVPD single points by PySCF 2.15.1, in SMD water unless another continuum is named, on B3LYP-D4's structures, which a learned potential proposed, and with B3LYP-D4's vibrations. Any CCSD(T) is Psi4 1.11's DLPNO, with MP2's correction to the basis limit and ωB97M-V's solvation. The separate reactants are the cluster alone, and the etchant with its waters, each at 1 mol/L but for water, which is pure. Every method's barrier is along the path whose top is the lowest found by ωB97M-V, though it may start from a minimum beside that path, and every method's highest free energy is on that same path, which needn't be the lowest by the other methods. These calculations missed their check against measurements. ωB97M-V's barriers are 13 kJ/mol (17%) off on average for molecules in water, and order 49 of 53 clearly different pairs rightly, but its differences are about as far off as the measured ones are large. Against films' etch rates it's 27 kJ/mol (30%) off for Si, Ge and their compounds, and 44 (54%) too low for metals' oxides. It orders only 24 of 35 clear pairs of films rightly, and wrongly makes nitride faster than silica in dilute HF, and Ge slower than Si in H₂O₂.", "A metal starts with at most four neighbours here, fewer than it has in many solids, and so may react far more easily than its film. Its levels include its uptake of water, which is taken to be fast, so they aren't like for like with a nonmetal's. It can take up only the case's own few waters, which it shares with any second metal, so it may still have too few.", "The continuum alone hydrates a small ion too weakly, so with few waters the separate reactants lie too high, by tens of kJ/mol where there are none, and the levels above them are too low. The barrier can still be much higher, with so little water to carry a proton or hydrate the group that leaves.", "Water's own path also runs in such a bath, so a barrier above water's doesn't mean that this etchant slows the step."], "members": [{"member": "In(OH)₂(H₂O)–PH₂", "ωB97M-V": 29.8, "PBE0-D3(BJ)": 25.4, "r²SCAN-D4": 16.5, "LC-ωPBE-D3(BJ)": 31.1, "CCSD(T)": 27.6, "ωB97M-V in C-PCM": -4.9}, {"member": "In(OH)₂(H₂O)–AsH₂", "ωB97M-V": 31.1, "PBE0-D3(BJ)": 28.0, "r²SCAN-D4": 19.7, "LC-ωPBE-D3(BJ)": 29.8, "CCSD(T)": 30.4, "ωB97M-V in C-PCM": -11.7}], "agreement": {"margin": 4.0, "all methods": {"on_each_member's_sign": {"agree": 0, "disagree": 2}, "on_each_pair's_order": {"agree": 0, "disagree": 0, "too_close_to_tell": 1}}, "PBE0-D3(BJ) against ωB97M-V": {"on_each_member's_sign": {"agree": 2, "disagree": 0}, "on_each_pair's_order": {"agree": 0, "disagree": 0, "too_close_to_tell": 1}, "mean_difference": -3.75, "mean_absolute_difference_as_percent_of_the_mean_size": 12.3, "mean_absolute_difference_in_changes_between_members_as_percent_of_their_mean_size": null}, "r²SCAN-D4 against ωB97M-V": {"on_each_member's_sign": {"agree": 2, "disagree": 0}, "on_each_pair's_order": {"agree": 0, "disagree": 0, "too_close_to_tell": 1}, "mean_difference": -12.4, "mean_absolute_difference_as_percent_of_the_mean_size": 40.6, "mean_absolute_difference_in_changes_between_members_as_percent_of_their_mean_size": null}, "LC-ωPBE-D3(BJ) against ωB97M-V": {"on_each_member's_sign": {"agree": 2, "disagree": 0}, "on_each_pair's_order": {"agree": 0, "disagree": 0, "too_close_to_tell": 1}, "mean_difference": 0.0, "mean_absolute_difference_as_percent_of_the_mean_size": 4.3, "mean_absolute_difference_in_changes_between_members_as_percent_of_their_mean_size": null}, "CCSD(T) against ωB97M-V": {"on_each_member's_sign": {"agree": 2, "disagree": 0}, "on_each_pair's_order": {"agree": 0, "disagree": 0, "too_close_to_tell": 1}, "mean_difference": -1.45, "mean_absolute_difference_as_percent_of_the_mean_size": 4.8, "mean_absolute_difference_in_changes_between_members_as_percent_of_their_mean_size": null}, "ωB97M-V in C-PCM against ωB97M-V": {"on_each_member's_sign": {"agree": 0, "disagree": 2}, "on_each_pair's_order": {"agree": 0, "disagree": 0, "too_close_to_tell": 1}, "mean_difference": -38.8, "mean_absolute_difference_as_percent_of_the_mean_size": 127.3, "mean_absolute_difference_in_changes_between_members_as_percent_of_their_mean_size": null}}}]}